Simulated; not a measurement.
{"film": "amorphous In–Ga–Zn oxide (In:Ga:Zn = 2:2:1)", "defect": "one F in place of an O", "series": "F atoms in place of O in amorphous In–Ga–Zn oxide (In:Ga:Zn = 2:2:1), from site to site", "method": "Plane-wave PAW DFT in our DFT code, at the one k-point (¼, ¼, ¼) and at the film's own fixed lattice. r²SCAN found the structures, with the middle of a smooth cutoff at 330 eV in the searches and then at 540 eV. HSE06, DD-PBE0 and HISS are single points at those structures, at 510 eV. DD-PBE0 has 1/ε∞ = 0.278 of exact exchange, by the film's calculated ε∞, and HISS is a double range-separated hybrid. An even number of electrons was relaxed without spin, and then tested for a lower magnetic state in r²SCAN, but not in the hybrids. \"HSE06, relaxed\" is no single point, but has each structure converged again in HSE06. At each charge DFT relaxed starting structures about the site. Where a first round of those gave a form of the wanted sort, with an even number of electrons, a learned potential proposed more. The lowest form of that sort was taken, which needn't be the lowest in the cell. Where hops were searched, it then settled, step by step, into any lower minimum that it reaches with its charge kept, either over less than 0.2 eV or, if that minimum is no hop away, by a way no higher than its lowest hop. The film wasn't annealed about it. At +1 it's the ion F⁻ at the chosen O's site, or within 2.5 Å of it. At −1, r²SCAN searched for a form that traps two further electrons on metals, of which one lies within 4.2 Å of that site or of the ion. Where there is none, or the level (+1/−1) lies over the conduction edge, it's a shallow donor as far as this search shows, and any such trap is at most metastable. Its starts had the ion at or beside its site, so that form and level are for an ion that has had no time to diffuse away. Parting into a neutral vacancy and a distant ion is often lower, and is estimated apart, where both were calculated. That adds the vacancy's formation energy to that of the added ion that is its cell's lowest in r²SCAN, with no interaction or barrier. Charge 0 wasn't searched, since all three traps of one electron that we tested gave it to the band in a larger cell. A hop moves the defect by over 1.5 Å, or changes which anions are bonded to each other. It keeps its charge all the way, and in r²SCAN has a barrier back of at least 0.15 eV. Ways on which the charge leaves for a band weren't aimed at, and don't count. A move of under 2.5 Å counts only if the ion both loses a metal and gains one. Changing places with an O was hardly searched. A hop may only cross the void that it's in, and leaving that can take several times as much, so the lowest doesn't show how mobile it is. Its hops were aimed at places between the film's atoms. Most leave its own site vacant, though an O may move in. Those by way of a second vacancy, which may be far lower, weren't searched. A hop's barrier is r²SCAN's highest saddle over the start, with no zero-point energy or correction for images. Where it has several, those within 0.1 eV of that one were tested too, and some lower ones, as where its prefactor is large. Its rate adds the waiting time over any of them that lengthens the wait by a quarter or more in some method. An untested one may still be the slowest. A rate is along that one way, and counts no time in any minimum but the start. A hop's end may fall further. A single hop may be undone, so these aren't the activation energies of diffusion. Climbing-image nudged elastic bands (NEBs) ran towards the likeliest neighbouring minima. A saddle was sought at each hump, and any that converged was relaxed down both sides, until saddles, or NEBs with no hump, joined the two ends, or a few rounds had run. The lowest hops found are given, with each sort of end in turn. Rates are from harmonic transition-state theory with quantum modes and no thermal expansion, times Skodje and Truhlar's tunnelling factor for a parabolic barrier. A prefactor is one saddle's rate divided by exp(−barrier/kT), so it includes the zero-point energy, which the barrier leaves out. Every method's rate has r²SCAN's prefactor, in which any other mode within 15 cm⁻¹ of zero counts as 15. The modes are the whole cell's, at the lower cutoff. Structures and charges are r²SCAN's. A way that was still unjoined after a few rounds of NEBs was dropped, unless those put it under every joined hop, in which case more were run. In, Ga and Zn count as bonded to O, F or N within 2.65, 2.35 and 2.5 Å, and to Cl within 0.35 more. Two anions are bonded within 2.1 Å, or 2.3 with Cl. A metal's count of O leaves out an added O₂. Its bond to O is broken or made if it passes that length by 0.15 Å on both sides.", "film's_making": "The film is modelled by 8 cubic, periodic and stoichiometric cells of 168 atoms, with no surface and no hydrogen of their own. A learned potential cooled each from a melt, at 10 K/ps from 1,900 to 700 K, at no pressure. r²SCAN relaxed the cells to zero pressure, though a cube keeps a shear stress of about 1 GPa, and aged them: it put a vacancy (neutral, and +2) or a proton at each O, or a hydride beside each metal atom, relaxed, undid that and relaxed again, and kept any form that was over 0.04 eV lower with no O–O or metal–metal bond. A wider search can still find lower ones. A sputtered or ALD film isn't made so, and its structure may differ.", "known_errors": "At 14 sites of seven such defects in two compositions, r²SCAN's search was repeated with about twice the starts and paths. Two, of F and Cl in an O's place, found lower starts and hadn't ended. Of the others' 14 lowest barriers, eight stayed within 0.05 eV, and six fell, by 3 to 23%, so a lower hop is often missed. Converged again in cells four times as large, in r²SCAN at the lower cutoff, 13 barriers moved by 0.06 eV (root mean square; 4% of their mean), and one of them by about 20%. Another, which moves 26 atoms, didn't converge there. At the same structures, 94 r²SCAN barriers, none of them O₂'s, differed in VASP by 0.05 eV (root mean square; 4% of their mean), and the oxide ion's by 9%. Against the RPA at the same structures, 131 barriers of F, Cl, N₂ and the oxide ion differed by 8% in r²SCAN, 4% in HSE06, 5% in DD-PBE0 and 14% in HISS (root mean squares, over their mean of 1.3 eV). These defects' prefactors weren't tested, and nor was the harmonic approximation.", "lab_check": "We know of no measured barrier or rate that is surely this defect's, so these values are unchecked.", "cell": {"atoms": "In28 Ga28 Zn14 O98", "side_Å": 12.85, "film's_density_g/cm³": 5.88}, "site": "cell 7, site 162 (InGa2), an O that was chosen at random, apart from its cell's others", "charges": [{"charge": "+1", "start": {"it_is": "a fluoride ion", "its_anions": [{"atom": "F", "its_metals_(and_how_many_O_each_has)": "Ga at 1.91 Å (3 O), In at 2.34 Å (5 O)", "Bader_charge_e": -0.8}]}, "search": "18 relaxations at neighbouring places, 23 NEBs and 15 saddles, some of which may be the same", "hops": [{"hop": "F moves to another place", "its_move_Å": 4.81, "its_metals": {"kept": "In", "lost": "Ga", "gained": "Zn"}, "from_its_site_at_the_start_and_the_end_Å": [0.2, 4.9], "an_O_ends_within_1_Å_of_where_it_was": false, "saddles_on_the_way": 1, "film's_change": {"furthest_move": "F by 4.81 Å", "move_over_0.5_Å": "1 F, 1 In, 2 Ga, 1 Zn and 2 O", "bonds_broken": "2 In–O and 1 Zn–O", "bonds_made": "2 In–O and 2 Ga–O"}, "saddle": {"its_unstable_mode_moves_most": "F", "its_anions": [{"atom": "F", "its_metals_(and_how_many_O_each_has)": "Zn at 2.11 Å (4 O), In at 2.17 Å (5 O)", "Bader_charge_e": -0.8}], "atoms_within_3.5_Å_of_the_moving_F_xyz": "F 0.00 0.00 0.00; Zn 1.78 -0.28 -1.11; In -1.47 -1.36 -0.84; O -1.99 -0.70 1.13; O 1.99 1.34 0.05; O 0.46 -1.50 -1.88; Ga 1.82 0.75 1.71; Ga 0.75 2.49 -0.55; O 0.38 0.50 2.86; Ga -1.19 -0.46 2.78; O -0.89 2.99 0.09; O 0.26 2.53 -2.33; O -1.89 -0.65 -2.85", "imaginary_wavenumber_cm⁻¹": 143}, "end": {"it_is": "a fluoride ion", "its_anions": [{"atom": "F", "its_metals_(and_how_many_O_each_has)": "In at 2.17 Å (5 O), Zn at 2.23 Å (4 O)", "Bader_charge_e": -0.81}]}, "end_over_the_start_eV": {"r²SCAN": 1.13, "HSE06": 1.28, "DD-PBE0": 1.32, "HISS": 1.55, "HSE06, relaxed": 1.26}, "barrier_eV": {"r²SCAN": 2.91, "HSE06": 3.04, "DD-PBE0": 3.05, "HISS": 3.21, "HSE06, relaxed": 3.04}, "barrier's_range_across_methods": {"eV": 0.3, "percent_of_their_mean": 10}, "zero-point_change_eV": -0.02, "rates": {"100 °C": {"prefactor_THz": 19.0, "log10_of_the_rate_per_second": {"r²SCAN": -26.0, "HSE06": -27.8, "DD-PBE0": -28.0, "HISS": -30.1, "HSE06, relaxed": -27.8}, "range_in_decades": 4.1}, "250 °C": {"prefactor_THz": 19.0, "log10_of_the_rate_per_second": {"r²SCAN": -14.8, "HSE06": -16.0, "DD-PBE0": -16.1, "HISS": -17.7, "HSE06, relaxed": -16.0}, "range_in_decades": 2.9}, "400 °C": {"prefactor_THz": 19.0, "log10_of_the_rate_per_second": {"r²SCAN": -8.5, "HSE06": -9.5, "DD-PBE0": -9.6, "HISS": -10.8, "HSE06, relaxed": -9.5}, "range_in_decades": 2.3}}}], "barriers_of_the_other_hops_that_were_found,_in_r²SCAN_at_the_lower_cutoff_eV": [3.03, 3.07, 3.21, 3.31, 3.41]}], "note_on_the_runs": "A run of rough relaxations has up to four, with the time of all and the steps of the longest.", "run_times": ["rough r²SCAN relaxations of a search, in our DFT code, 5 runs (168 atoms): 379 to 948 s each on 4 vCPUs (AMD EPYC).", "rough r²SCAN bands, with their saddles and descents, in our DFT code, 23 runs (168 atoms): 378 to 9,458 s each on 4 vCPUs (AMD EPYC, Intel Xeon).", "r²SCAN saddle search and single point, in our DFT code (168 atoms): 294 s on 8 vCPUs (AMD EPYC 9755).", "single points in HSE06, DD-PBE0, HISS, with the search for lower states, in our DFT code, 2 runs (168 atoms): 41 to 45 s each on one H100.", "HSE06 saddle search and single point, in our DFT code (168 atoms): 29 s on one H100.", "r²SCAN relaxation and single point, in our DFT code (168 atoms): 270 s on 8 vCPUs (AMD EPYC 9755).", "HSE06 relaxation and single point, in our DFT code (168 atoms): 38 s on one H100.", "the whole cell's rough r²SCAN force constants, by finite differences, in our DFT code, 2 runs (168 atoms): 210 to 238 s each on one H100."]}